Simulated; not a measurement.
{"material": "Pm-3m ScAl₃(111) on P6₃/mmc BaNiO₃(10-10)", "family": "metals on semiconductors and insulators", "design": {"substrate": "BaNiO3", "film": "ScAl3", "fit": 1}, "method": "One abrupt interface between two stoichiometric slabs in vacuum, at 0 K, with the film strained to the substrate. Indices are on the axes of each space group's standard setting. Each crystal was relaxed beforehand in r²SCAN+rVV10 in VASP. The learned potential PET-MAD ranked its faces and endings, and with D3 chose the arrangement, and but for magnetic metals and some other magnets set the film's thinning and inner displacements and each slab's far face, which DFT holds as they are. r²SCAN+rVV10 in our DFT code (PAW, 480 eV, dipole correction) relaxed up to 6 Å on each side of the interface, and the same atoms of each slab alone, for up to three pairs of endings. The values are those of the pair with the highest work of separation less the cost of its two cuts, which is the potential's less what the bare slabs gain in DFT. Band edges are those of the unstrained bulk crystals in HSE06, plus any spin–orbit shift from r²SCAN in VASP, lined up by the atoms' potentials in each slab's middle, and followed to the interface along any field there.", "check_against_measurements": {"summary": "The barriers were compared with published measurements on 249 pairs, whatever face was measured and with a pair's two barriers related by its measured gap, and were 0.45 eV off for electrons and 0.53 for holes (root mean square), with the largest misses on wide gaps. Their differences between two substrates under one metal beat predicting none, though for electrons only narrowly without the gaps of over 5 eV, but those between two metals on one substrate didn't: they were 0.44 eV off against 0.38, though 70% of those measured at 0.2 eV or more had the right sign. The works were compared with those of 62 pairs, mostly from liquid drops on ceramics or glass and then raised by 28% (the median by which the solid metals' calculated surface energies exceed their liquids' measured surface tensions), and were 0.76 J/m² too high on average, most of all on nitrides, SiC and diamond, and their differences were worse than predicting none (1.04 against 0.54 J/m²). The dipole is unchecked. Where two metals' barriers were calculated to differ by 0.65 eV or more, the measured difference was typically a third of that, so a ranking of metals is the calculation's, and may not hold in real contacts. The 25 electron barriers that were calculated at 0.6 eV or less, with 1.5 eV or more for holes, were 0.5 eV too low on average. About a fifth of the library was added after this comparison: most of its magnets, ordered alloys and semimetals, every crystal of over 24 atoms, and those with Pr, Nd or a noble gas. Eleven electron barriers with those metals, seven of them Cr's, were then 0.77 eV off, or 0.43 without Cr on BN, which was 2.2 eV too low. Three more were stopped unfinished.", "properties": {"electron barrier": {"bar": "missed, with an error in a change of substrate of 0.63 eV, against a bar of 0.40 and 1.31 for predicting no change", "least_change_taken_as_resolved": "0.65 eV"}, "hole barrier": {"bar": "missed, with an error in a change of substrate of 0.80 eV, against a bar of 0.40 and 1.71 for predicting no change", "least_change_taken_as_resolved": "0.8 eV"}}, "failed": {"a barrier's change between two metals on one substrate": "an error of 0.44 eV, against a bar of 0.40 and 0.38 for predicting no change", "work of separation": "an error in a change of 1.04 J/m², against a bar of 0.45 and 0.54 for predicting no change"}}, "known_limit": "Against measurements of liquid metals on crystals with a gap, this method's works of separation did worse than predicting no change. They are those of ideal, clean faces, and can be many times the measured ones, above all on diamond, SiC and nitrides.", "warnings": ["Nothing tests how far the two crystals would react in time, or whether this interface could be grown. Other faces, endings or oxygen contents can give very different values."], "caution": "Some of these results are doubtful; see the notes after them.", "substrate": {"formula": "BaNiO3", "space_group": "P6_3/mmc", "lattice_lengths_A": [5.616, 5.616, 4.764], "face": "(10-10)", "cells_in_the_ending": 1, "outer_planes_before_relaxing": "BaO, O₂ at 0.9 Å, Ni₂ at 1.6 Å, O₂ at 2.3 Å", "on_the_relaxed_bare_face": "each element's outermost atom lies at a depth of 0.0 Å for O, 0.0 Å for Ba and 1.4 Å for Ni", "hse06_gap_eV": 3.2, "r2scan_rvv10_gap_without_spin_orbit_coupling_eV": 1.62, "spin_orbit_coupling_included": true, "bare_ionisation_energy_eV": 5.29, "bare_electron_affinity_eV": 2.1}, "film": {"formula": "ScAl3", "space_group": "Pm-3m", "lattice_lengths_A": [4.079, 4.079, 4.079], "face": "(111)", "cells_in_the_ending": 1, "outer_planes_before_relaxing": "ScAl₃, ScAl₃ at 2.4 Å", "on_the_relaxed_bare_face": "each element's outermost atom lies at a depth of 0.0 Å for Al and 0.2 Å for Sc", "note": "The lattice lengths are the unstrained crystal's, and the bare levels the strained film's.", "bare_work_function_eV": 4.45}, "fit": "2 cells of ScAl₃(111) on 2 of BaNiO₃(10-10), with [10-1] along [1-210], in 53.5 Å² and 140 atoms; the film is strained by −2.7% and −4.7% in the plane and +1.6% along its normal", "values": {"electron_barrier_eV": 0.53, "hole_barrier_eV": 2.66, "work_of_separation_J_per_m2": 3.47, "shortest_distance_across_A": 1.77, "interface_dipole_eV": 1.82}, "standard_errors": {}, "definitions": {"electron_barrier_eV": "The substrate's conduction edge less the Fermi level.", "hole_barrier_eV": "The Fermi level less the substrate's valence edge.", "work_of_separation_J_per_m2": "The energy to part the interface into two relaxed slabs, with the film still strained.", "shortest_distance_across_A": "The shortest distance between an atom of the substrate and one of the film.", "interface_dipole_eV": "How far joining raises the film's levels against the substrate's, from where a common vacuum level puts them."}, "search": ["the learned potential PET-MAD, with D3's dispersion, relaxed 32 placings, and has a work of separation of 3.63 J/m² for this one", "BaNiO₃ ends, before relaxing and in one cell of its face, in BaO, O₂ at 0.9 Å, Ni₂ at 1.6 Å, O₂ at 2.3 Å", "ScAl₃ ends, before relaxing and in one cell of its face, in ScAl₃, ScAl₃ at 2.4 Å"], "other_endings": [], "bonding": "shortest distance across 1.77 Å (Al–O, the film's atom first); contacts within 1.17 times their covalent radii and 0.7 Å of both atoms' shortest: Al–O 11.2 per nm² at 1.77–1.90 Å, Sc–O 9.3 per nm² at 1.97–2.10 Å", "structure": {"cell_A": [[0.0, 5.616, 0.0], [-9.527, 0.0, 0.0], [0.0, 0.0, 50.4]], "symbols": "Ba O O O Ni Ni O O O Ba Ba O O O Ni Ni O O O Ba Ba O O O Ni Ni O O O Ba Ba O O O Ni Ni O O O Ba Ba O O O Ni Ni O O O Ba Ba O O O Ni Ni O O O Ba Ba O O O Ni Ni O O O Ba Ba O O O Ni Ni O O O Ba Ba O O O Ni Ni O O O Ba Ba O O O Ni Ni O O O Ba Sc Al Al Al Sc Al Al Al Sc Al Al Al Sc Al Al Al Sc Al Al Al Sc Al Al Al Sc Al Al Al Sc Al Al Al Sc Al Al Al Sc Al Al Al", "substrate_atoms": 100, "positions_from_the_learned_potential_A": [[-1.19, 2.81, 7.64], [-1.19, 0.0, 7.63], [-3.57, 4.34, 8.36], [-3.57, 1.27, 8.36], [-2.39, 0.0, 9.04], [-4.75, 0.0, 9.04], [-1.19, 1.26, 9.77], [-1.19, 4.36, 9.77], [-3.57, 0.0, 10.51], [-3.58, 2.81, 10.75], [-1.19, 5.62, 12.34], [-1.19, 2.81, 12.52], [-3.57, 1.56, 13.24], [-3.57, 4.06, 13.24], [-2.38, 2.81, 13.96], [-4.76, 2.81, 13.96], [-1.19, 4.06, 14.68], [-1.19, 1.56, 14.68], [-3.57, 2.81, 15.41], [-3.57, 0.0, 15.58], [-1.19, 2.81, 17.21], [-1.19, 5.62, 17.38], [-3.57, 4.37, 18.11], [-3.57, 1.25, 18.11], [-2.38, 5.62, 18.83], [-4.76, 5.62, 18.83], [-1.19, 1.25, 19.55], [-1.19, 4.37, 19.55], [-3.57, 5.62, 20.27], [-3.57, 2.81, 20.45], [-1.19, 5.62, 22.07], [-1.19, 2.81, 22.25], [-3.57, 1.56, 22.97], [-3.57, 4.06, 22.97], [-2.38, 2.81, 23.69], [-4.76, 2.81, 23.69], [-1.19, 4.06, 24.41], [-1.19, 1.56, 24.41], [-3.57, 2.81, 25.13], [-3.47, 0.0, 25.3], [-1.21, 2.82, 26.85], [-1.24, 0.04, 27.04], [-3.61, 4.46, 27.9], [-3.52, 1.41, 28.02], [-2.42, 0.06, 28.63], [-4.79, 0.06, 28.52], [-1.23, 1.25, 29.63], [-1.24, 4.37, 29.54], [-2.99, 5.22, 32.17], [-3.56, 2.92, 30.0], [-5.96, 2.81, 7.64], [-5.95, 0.0, 7.63], [-8.33, 4.34, 8.36], [-8.33, 1.27, 8.36], [-7.15, 0.0, 9.04], [-9.52, 0.0, 9.04], [-5.95, 1.26, 9.77], [-5.95, 4.36, 9.77], [-8.33, 0.0, 10.51], [-8.34, 2.81, 10.75], [-5.95, 5.62, 12.34], [-5.95, 2.81, 12.52], [-8.34, 1.56, 13.24], [-8.34, 4.06, 13.24], [-7.15, 2.81, 13.96], [0.0, 2.81, 13.96], [-5.95, 4.06, 14.68], [-5.95, 1.56, 14.68], [-8.34, 2.81, 15.41], [-8.34, 0.0, 15.58], [-5.95, 2.81, 17.21], [-5.95, 5.62, 17.38], [-8.34, 4.37, 18.11], [-8.34, 1.25, 18.11], [-7.15, 5.62, 18.83], [0.0, 5.62, 18.83], [-5.95, 1.25, 19.55], [-5.95, 4.37, 19.55], [-8.34, 5.62, 20.27], [-8.34, 2.81, 20.45], [-5.95, 5.62, 22.07], [-5.95, 2.81, 22.25], [-8.34, 1.56, 22.97], [-8.34, 4.06, 22.97], [-7.15, 2.81, 23.69], [0.0, 2.81, 23.69], [-5.95, 4.06, 24.41], [-5.95, 1.56, 24.41], [-8.34, 2.81, 25.13], [-8.46, 0.0, 25.3], [-5.96, 2.77, 26.74], [-5.99, 5.4, 27.18], [-8.38, 4.45, 27.91], [-8.47, 1.39, 28.02], [-7.2, 0.05, 28.52], [-0.04, 0.05, 28.62], [-5.99, 1.05, 29.68], [-5.95, 4.18, 31.47], [-8.89, 5.22, 31.93], [-8.39, 2.91, 30.01], [-2.77, 2.44, 42.65], [-5.14, 1.02, 42.77], [-2.77, 5.24, 42.77], [-5.14, 3.86, 42.76], [-5.92, 2.44, 40.26], [-3.55, 3.85, 40.32], [-5.92, 5.24, 40.32], [-3.55, 1.02, 40.32], [-4.33, 5.24, 37.92], [-1.95, 1.03, 37.92], [-4.34, 2.43, 37.92], [-1.95, 3.84, 37.92], [-2.76, 2.43, 35.63], [-5.13, 1.04, 35.41], [-2.72, 5.27, 35.58], [-5.11, 3.88, 35.5], [-5.96, 2.84, 32.95], [-3.22, 3.87, 33.33], [-5.97, 0.34, 31.35], [-3.62, 1.13, 33.06], [-7.53, 5.24, 42.65], [-0.37, 3.82, 42.77], [-7.53, 2.44, 42.77], [-0.37, 1.05, 42.76], [-1.16, 5.24, 40.26], [-8.31, 1.04, 40.32], [-1.16, 2.43, 40.32], [-8.31, 3.83, 40.32], [-9.1, 2.44, 37.92], [-6.72, 3.84, 37.92], [-9.1, 5.24, 37.92], [-6.71, 1.03, 37.92], [-7.5, 5.23, 35.57], [-0.41, 3.85, 35.49], [-7.49, 2.43, 35.47], [-0.37, 0.99, 35.38], [-1.2, 5.58, 31.18], [-8.26, 1.05, 33.01], [-1.13, 2.34, 33.17], [-8.62, 3.96, 33.24]], "relaxed_positions_A": [[-1.19, 2.81, 7.64], [-1.19, 0.0, 7.63], [-3.57, 4.34, 8.36], [-3.57, 1.27, 8.36], [-2.39, 0.0, 9.04], [-4.75, 0.0, 9.04], [-1.19, 1.26, 9.77], [-1.19, 4.36, 9.77], [-3.57, 0.0, 10.51], [-3.58, 2.81, 10.75], [-1.19, 5.62, 12.34], [-1.19, 2.81, 12.52], [-3.57, 1.56, 13.24], [-3.57, 4.06, 13.24], [-2.38, 2.81, 13.96], [-4.76, 2.81, 13.96], [-1.19, 4.06, 14.68], [-1.19, 1.56, 14.68], [-3.57, 2.81, 15.41], [-3.57, 0.0, 15.58], [-1.19, 2.81, 17.21], [-1.19, 5.62, 17.38], [-3.57, 4.37, 18.11], [-3.57, 1.25, 18.11], [-2.38, 5.62, 18.83], [-4.76, 5.62, 18.83], [-1.19, 1.25, 19.55], [-1.19, 4.37, 19.55], [-3.57, 5.62, 20.27], [-3.57, 2.81, 20.45], [-1.19, 5.62, 22.07], [-1.19, 2.81, 22.25], [-3.57, 1.56, 22.97], [-3.57, 4.06, 22.97], [-2.38, 2.81, 23.69], [-4.76, 2.81, 23.69], [-1.19, 4.06, 24.41], [-1.19, 1.56, 24.41], [-3.57, 2.81, 25.13], [-3.49, 0.01, 25.36], [-1.2, 2.8, 26.89], [-1.22, -0.02, 27.01], [-3.6, 4.4, 27.87], [-3.5, 1.39, 27.89], [-2.45, 0.03, 28.56], [-4.76, 0.01, 28.56], [-1.2, 1.23, 29.54], [-1.22, 4.33, 29.5], [-2.96, 5.17, 32.16], [-3.54, 2.87, 29.95], [-5.96, 2.81, 7.64], [-5.95, 0.0, 7.63], [-8.33, 4.34, 8.36], [-8.33, 1.27, 8.36], [-7.15, 0.0, 9.04], [-9.52, 0.0, 9.04], [-5.95, 1.26, 9.77], [-5.95, 4.36, 9.77], [-8.33, 0.0, 10.51], [-8.34, 2.81, 10.75], [-5.95, 5.62, 12.34], [-5.95, 2.81, 12.52], [-8.34, 1.56, 13.24], [-8.34, 4.06, 13.24], [-7.15, 2.81, 13.96], [0.0, 2.81, 13.96], [-5.95, 4.06, 14.68], [-5.95, 1.56, 14.68], [-8.34, 2.81, 15.41], [-8.34, 0.0, 15.58], [-5.95, 2.81, 17.21], [-5.95, 5.62, 17.38], [-8.34, 4.37, 18.11], [-8.34, 1.25, 18.11], [-7.15, 5.62, 18.83], [0.0, 5.62, 18.83], [-5.95, 1.25, 19.55], [-5.95, 4.37, 19.55], [-8.34, 5.62, 20.27], [-8.34, 2.81, 20.45], [-5.95, 5.62, 22.07], [-5.95, 2.81, 22.25], [-8.34, 1.56, 22.97], [-8.34, 4.06, 22.97], [-7.15, 2.81, 23.69], [0.0, 2.81, 23.69], [-5.95, 4.06, 24.41], [-5.95, 1.56, 24.41], [-8.34, 2.81, 25.13], [-8.44, 0.01, 25.36], [-5.96, 2.78, 26.81], [-5.97, 5.59, 27.18], [-8.34, 4.39, 27.86], [-8.44, 1.39, 27.88], [-7.18, -0.0, 28.55], [0.03, 0.03, 28.55], [-5.97, 1.04, 29.73], [-5.86, 4.15, 31.52], [-8.91, 5.16, 31.94], [-8.39, 2.85, 29.94], [-2.82, 2.42, 42.67], [-5.19, 1.0, 42.78], [-2.82, 5.23, 42.79], [-5.19, 3.84, 42.78], [-5.97, 2.42, 40.28], [-3.59, 3.83, 40.34], [-5.97, 5.23, 40.34], [-3.6, 1.01, 40.34], [-4.38, 5.23, 37.94], [-2.0, 1.02, 37.94], [-4.39, 2.42, 37.93], [-2.0, 3.83, 37.94], [-2.83, 2.4, 35.61], [-5.18, 0.99, 35.41], [-2.78, 5.25, 35.61], [-5.17, 3.86, 35.54], [-5.93, 2.79, 32.95], [-3.14, 3.86, 33.34], [-5.92, 0.3, 31.36], [-3.64, 1.06, 33.02], [-7.58, 5.23, 42.67], [-0.42, 3.81, 42.78], [-7.58, 2.42, 42.79], [-0.42, 1.03, 42.78], [-1.21, 5.23, 40.28], [-8.36, 1.03, 40.34], [-1.21, 2.42, 40.34], [-8.36, 3.82, 40.34], [-9.15, 2.42, 37.94], [-6.77, 3.83, 37.94], [-9.15, 5.23, 37.93], [-6.76, 1.02, 37.94], [-7.56, 5.2, 35.58], [-0.47, 3.82, 35.48], [-7.53, 2.41, 35.47], [-0.41, 0.97, 35.4], [-1.2, 5.55, 31.09], [-8.22, 0.97, 33.0], [-1.11, 2.24, 33.19], [-8.62, 3.91, 33.24]], "largest_force_eV_per_A": 0.051}, "notes_on_the_results": {"warnings": ["The joined cell has rearranged, moving an atom of O in BaNiO₃ by 2.3 Å and an atom of Sc in ScAl₃ by 2.1 Å, and another search could end elsewhere.", "The crystals have begun to react or mix, and the values include that. These atoms have lost at least half of their shortest bonds to their own crystal, and are bonded to the other: 3 O of BaNiO₃ (from Ni to Al) and 1 Al of ScAl₃ (from Al to O)."]}, "run_times": ["structure search with the learned potential PET-MAD and D3 (140 atoms): 551 s on 16 vCPUs (AMD EPYC).", "r²SCAN+rVV10 potentials and edges of a bulk crystal in our DFT code (10 atoms): 5 s on 16 vCPUs (AMD EPYC).", "HSE06 band edges of a bulk crystal in our DFT code (10 atoms): 9 s on 16 vCPUs (AMD EPYC).", "r²SCAN+rVV10 relaxation of a slab in our DFT code, 3 runs (40 to 140 atoms): 72 to 636 s each on 16 vCPUs (AMD EPYC, Intel Xeon).", "r²SCAN+rVV10 single point of a slab in our DFT code, 3 runs (40 to 140 atoms): 38 to 830 s each on 16 vCPUs (Intel Xeon)."]}